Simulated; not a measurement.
{"material": "Pbam Ru₅Si₃(010) on I4/mmm Sr₂TiO₄(001)", "family": "metals on semiconductors and insulators", "design": {"substrate": "Sr2TiO4", "film": "Ru5Si3", "fit": 1}, "method": "One abrupt interface between two stoichiometric slabs in vacuum, at 0 K, with the film strained to the substrate. Indices are on the axes of each space group's standard setting. Each crystal was relaxed beforehand in r²SCAN+rVV10 in VASP. The learned potential PET-MAD ranked its faces and endings, and with D3 chose the arrangement, and but for magnetic metals and some other magnets set the film's thinning and inner displacements and each slab's far face, which DFT holds as they are. r²SCAN+rVV10 in our DFT code (PAW, 480 eV, dipole correction) relaxed up to 6 Å on each side of the interface, and the same atoms of each slab alone, for up to three pairs of endings. The values are those of the pair with the highest work of separation less the cost of its two cuts, which is the potential's less what the bare slabs gain in DFT. Band edges are those of the unstrained bulk crystals in HSE06, plus any spin–orbit shift from r²SCAN in VASP, lined up by the atoms' potentials in each slab's middle, and followed to the interface along any field there.", "check_against_measurements": {"summary": "The barriers were compared with published measurements on 249 pairs, whatever face was measured and with a pair's two barriers related by its measured gap, and were 0.45 eV off for electrons and 0.53 for holes (root mean square), with the largest misses on wide gaps. Their differences between two substrates under one metal beat predicting none, though for electrons only narrowly without the gaps of over 5 eV, but those between two metals on one substrate didn't: they were 0.44 eV off against 0.38, though 70% of those measured at 0.2 eV or more had the right sign. The works were compared with those of 62 pairs, mostly from liquid drops on ceramics or glass and then raised by 28% (the median by which the solid metals' calculated surface energies exceed their liquids' measured surface tensions), and were 0.76 J/m² too high on average, most of all on nitrides, SiC and diamond, and their differences were worse than predicting none (1.04 against 0.54 J/m²). The dipole is unchecked. Where two metals' barriers were calculated to differ by 0.65 eV or more, the measured difference was typically a third of that, so a ranking of metals is the calculation's, and may not hold in real contacts. The 25 electron barriers that were calculated at 0.6 eV or less, with 1.5 eV or more for holes, were 0.5 eV too low on average. About a fifth of the library was added after this comparison: most of its magnets, ordered alloys and semimetals, every crystal of over 24 atoms, and those with Pr, Nd or a noble gas. Eleven electron barriers with those metals, seven of them Cr's, were then 0.77 eV off, or 0.43 without Cr on BN, which was 2.2 eV too low. Three more were stopped unfinished.", "properties": {"electron barrier": {"bar": "missed, with an error in a change of substrate of 0.63 eV, against a bar of 0.40 and 1.31 for predicting no change", "least_change_taken_as_resolved": "0.65 eV"}, "hole barrier": {"bar": "missed, with an error in a change of substrate of 0.80 eV, against a bar of 0.40 and 1.71 for predicting no change", "least_change_taken_as_resolved": "0.8 eV"}}, "failed": {"a barrier's change between two metals on one substrate": "an error of 0.44 eV, against a bar of 0.40 and 0.38 for predicting no change", "work of separation": "an error in a change of 1.04 J/m², against a bar of 0.45 and 0.54 for predicting no change"}}, "known_limit": "Against measurements of liquid metals on crystals with a gap, this method's works of separation did worse than predicting no change. They are those of ideal, clean faces, and can be many times the measured ones, above all on diamond, SiC and nitrides. Our DFT code often warns that a k-mesh, which is shifted off Γ, lacks the crystal's symmetry. For 107 bulk crystals with that warning, the HSE06 gaps were within 0.1 eV of VASP's. Its effect on the slabs is untested.", "warnings": ["Nothing tests how far the two crystals would react in time, or whether this interface could be grown. Other faces, endings or oxygen contents can give very different values."], "caution": "Some of these results are doubtful; see the notes after them.", "substrate": {"formula": "Sr2TiO4", "space_group": "I4/mmm", "lattice_lengths_A": [3.881, 3.881, 12.579], "face": "(001)", "cells_in_the_ending": 1, "outer_planes_before_relaxing": "SrO, TiO₂ at 2.0 Å", "on_the_relaxed_bare_face": "each element's outermost atom lies at a depth of 0.0 Å for O, 0.2 Å for Sr and 1.9 Å for Ti", "hse06_gap_eV": 3.53, "r2scan_rvv10_gap_without_spin_orbit_coupling_eV": 2.43, "spin_orbit_coupling_included": true, "bare_ionisation_energy_eV": 4.86, "bare_electron_affinity_eV": 1.32}, "film": {"formula": "Ru5Si3", "space_group": "Pbam", "lattice_lengths_A": [5.232, 9.775, 4.016], "face": "(010)", "cells_in_the_ending": 1, "outer_planes_before_relaxing": "RuSi, RuSi at 1.2 Å, Ru at 2.2 Å, Ru at 2.7 Å", "on_the_relaxed_bare_face": "each element's outermost atom lies at a depth of 0.0 Å for Si and 0.2 Å for Ru", "note": "The lattice lengths are the unstrained crystal's, and the bare levels the strained film's.", "bare_work_function_eV": 4.59}, "fit": "3 cells of Ru₅Si₃(010) on 4 of Sr₂TiO₄(001), with [001] along [010], in 60.3 Å² and 156 atoms; the film is strained by −1.1% and −3.4% in the plane and +2.8% along its normal", "values": {"electron_barrier_eV": 0.19, "hole_barrier_eV": 3.34, "work_of_separation_J_per_m2": 1.75, "shortest_distance_across_A": 1.71, "interface_dipole_eV": 3.07}, "standard_errors": {"electron_barrier_eV": 0.2, "hole_barrier_eV": 0.2, "interface_dipole_eV": 0.2}, "definitions": {"electron_barrier_eV": "The substrate's conduction edge less the Fermi level.", "hole_barrier_eV": "The Fermi level less the substrate's valence edge.", "work_of_separation_J_per_m2": "The energy to part the interface into two relaxed slabs, with the film still strained.", "shortest_distance_across_A": "The shortest distance between an atom of the substrate and one of the film.", "interface_dipole_eV": "How far joining raises the film's levels against the substrate's, from where a common vacuum level puts them.", "standard_errors": "Rough allowances for tied endings, a field in a slab, charge in r²SCAN's bands or a semimetal's gap on the k-mesh. They aren't statistical, and leave out the method's own error."}, "search": ["the learned potential PET-MAD, with D3's dispersion, relaxed 30 placings of 3 pairs of endings, and has a work of separation of 2.02 J/m² for this one", "Sr₂TiO₄ ends, before relaxing and in one cell of its face, in SrO, TiO₂ at 2.0 Å", "Ru₅Si₃ ends, before relaxing and in one cell of its face, in RuSi, RuSi at 1.2 Å, Ru at 2.2 Å, Ru at 2.7 Å"], "other_endings": ["in the same DFT with Ru₅Si₃ ending in RuSi, Ru at 1.2 Å, Ru at 1.6 Å, RuSi at 2.6 Å, which ranks 0.19 J/m² behind: electron barrier 0.19 eV, hole barrier 3.35 eV, dipole +3.24 eV and work of separation 1.52 J/m², with a bare work function of 4.75 eV for Ru₅Si₃ and Si–O nearest across (its joined cell's furthest atom, of Ru, moved 0.91 Å; less sure, for charge in r²SCAN's own bands)", "in the same DFT with Ru₅Si₃ ending in RuSi, RuSi at 1.3 Å, RuSi at 2.5 Å, which ranks 0.22 J/m² behind: electron barrier 0.16 eV, hole barrier 3.38 eV, dipole +3.28 eV and work of separation 1.75 J/m², with a bare work function of 4.76 eV for Ru₅Si₃ and Si–O nearest across (its joined cell's furthest atom, of Ru, moved 0.79 Å; less sure, for charge in r²SCAN's own bands)"], "bonding": "shortest distance across 1.71 Å (Si–O, the film's atom first); contacts within 1.17 times their covalent radii and 0.7 Å of both atoms' shortest: Si–O 3.3 per nm² at 1.71 Å, Ru–O 3.3 per nm² at 2.11–2.35 Å, Si–Sr 5.0 per nm² at 3.15–3.56 Å, Ru–Sr 10.0 per nm² at 3.22–3.78 Å", "structure": {"cell_A": [[3.881, 0.0, 0.0], [0.0, 15.525, 0.0], [0.0, 0.0, 46.08]], "symbols": "O Sr Ti O O Sr O O Sr Ti O O Sr O O Sr Ti O O Sr O O Sr Ti O O Sr O O Sr Ti O O Sr O O Sr Ti O O Sr O O Sr Ti O O Sr O O Sr Ti O O Sr O O Sr Ti O O Sr O O Sr Ti O O Sr O O Sr Ti O O Sr O O Sr Ti O O Sr O Ru Si Ru Ru Si Ru Ru Si Ru Si Ru Ru Si Ru Ru Si Ru Si Ru Ru Si Ru Ru Si Ru Si Ru Ru Si Ru Ru Si Ru Si Ru Ru Si Ru Ru Si Ru Si Ru Ru Si Ru Ru Si Ru Si Ru Ru Si Ru Ru Si Ru Si Ru Ru Si Ru Ru Si Ru Si Ru Ru Si Ru Ru Si", "substrate_atoms": 84, "positions_from_the_learned_potential_A": [[3.87, 15.52, 6.9], [1.95, 1.95, 7.07], [0.0, 0.0, 8.84], [1.94, 0.0, 8.86], [3.88, 1.94, 8.85], [1.94, 1.94, 10.7], [3.88, 0.0, 10.86], [1.94, 1.94, 13.17], [0.0, 0.0, 13.33], [1.94, 1.94, 15.16], [0.0, 1.94, 15.16], [1.94, 0.0, 15.16], [0.0, 0.0, 16.99], [1.94, 1.94, 17.15], [0.01, 15.5, 19.51], [1.94, 1.87, 19.64], [0.0, 15.52, 21.49], [1.95, 15.52, 21.5], [0.01, 1.95, 21.4], [1.95, 1.91, 23.36], [0.01, 3.63, 23.53], [3.87, 3.88, 6.9], [1.95, 5.83, 7.07], [0.0, 3.89, 8.84], [1.94, 3.88, 8.86], [3.88, 5.82, 8.85], [1.94, 5.82, 10.7], [3.88, 3.88, 10.86], [1.94, 5.82, 13.17], [0.0, 3.88, 13.33], [1.94, 5.82, 15.16], [0.0, 5.82, 15.16], [1.94, 3.88, 15.16], [0.0, 3.88, 16.99], [1.94, 5.82, 17.15], [0.01, 3.94, 19.52], [1.94, 5.8, 19.62], [0.0, 3.86, 21.41], [1.95, 3.89, 21.52], [0.01, 5.81, 21.63], [1.95, 5.89, 23.37], [0.01, 7.99, 23.39], [3.87, 7.76, 6.9], [1.95, 9.71, 7.07], [0.0, 7.77, 8.84], [1.94, 7.76, 8.86], [3.88, 9.7, 8.85], [1.94, 9.71, 10.7], [3.88, 7.76, 10.86], [1.94, 9.7, 13.17], [0.0, 7.76, 13.33], [1.94, 9.7, 15.16], [0.0, 9.7, 15.16], [1.94, 7.76, 15.16], [0.0, 7.76, 16.99], [1.94, 9.7, 17.15], [0.0, 7.61, 19.46], [1.94, 9.78, 19.58], [0.0, 7.77, 21.33], [1.95, 7.74, 21.42], [0.01, 9.68, 21.25], [1.95, 9.78, 23.16], [0.0, 11.42, 23.36], [3.87, 11.64, 6.9], [1.95, 13.59, 7.07], [0.0, 11.65, 8.84], [1.94, 11.65, 8.86], [3.88, 13.59, 8.85], [1.94, 13.59, 10.7], [3.88, 11.64, 10.86], [1.94, 13.58, 13.17], [0.0, 11.64, 13.33], [1.94, 13.58, 15.16], [0.0, 13.58, 15.16], [1.94, 11.64, 15.16], [0.0, 11.64, 16.99], [1.94, 13.58, 17.15], [0.01, 11.71, 19.45], [1.95, 13.59, 19.62], [0.0, 11.66, 21.44], [1.95, 11.67, 21.41], [0.01, 13.59, 21.57], [1.94, 13.54, 23.33], [0.01, 0.12, 23.47], [1.95, 0.84, 39.18], [1.95, 3.29, 39.01], [0.01, 4.78, 38.3], [0.01, 2.22, 37.82], [1.95, 1.12, 36.82], [1.95, 3.81, 36.63], [0.01, 5.52, 35.59], [0.01, 2.94, 35.54], [1.95, 2.08, 34.46], [1.95, 4.85, 34.16], [0.01, 3.72, 33.29], [0.01, 1.13, 32.82], [1.95, 2.26, 31.95], [1.95, 4.66, 31.64], [0.01, 2.9, 30.51], [0.01, 5.45, 30.59], [1.95, 1.17, 29.34], [1.95, 3.49, 28.95], [0.01, 4.73, 28.34], [0.01, 2.2, 27.55], [1.95, 1.06, 26.77], [1.95, 3.96, 26.43], [0.01, 6.09, 25.91], [0.01, 3.78, 25.22], [1.95, 11.19, 39.18], [1.95, 13.64, 39.01], [0.01, 15.13, 38.3], [0.01, 12.57, 37.82], [1.95, 11.47, 36.82], [1.95, 14.16, 36.63], [0.01, 0.35, 35.59], [0.01, 13.29, 35.54], [1.95, 12.43, 34.46], [1.95, 15.2, 34.16], [0.01, 14.07, 33.29], [0.01, 11.48, 32.82], [1.95, 12.61, 31.95], [1.95, 15.02, 31.64], [0.01, 13.26, 30.56], [0.01, 0.38, 30.55], [1.95, 11.48, 29.43], [1.95, 13.9, 29.15], [0.01, 15.12, 28.3], [0.01, 12.48, 27.91], [1.95, 11.1, 26.94], [1.95, 14.19, 26.73], [0.01, 0.15, 25.52], [0.01, 13.27, 25.79], [1.95, 6.02, 39.18], [1.95, 8.47, 39.01], [0.01, 9.96, 38.3], [0.01, 7.39, 37.82], [1.95, 6.29, 36.82], [1.95, 8.99, 36.63], [0.01, 10.7, 35.59], [0.01, 8.11, 35.54], [1.95, 7.25, 34.46], [1.95, 10.03, 34.16], [0.01, 8.9, 33.29], [0.01, 6.31, 32.82], [1.95, 7.44, 31.95], [1.95, 9.84, 31.64], [0.01, 8.15, 30.63], [0.01, 10.69, 30.54], [1.95, 6.42, 29.59], [1.95, 8.82, 29.18], [0.01, 9.89, 28.19], [0.01, 7.41, 28.09], [1.95, 6.2, 27.22], [1.95, 8.56, 26.34], [0.01, 10.86, 25.56], [0.01, 8.32, 25.06]], "relaxed_positions_A": [[3.87, 15.52, 6.9], [1.95, 1.95, 7.07], [0.0, 0.0, 8.84], [1.94, 0.0, 8.86], [3.88, 1.94, 8.85], [1.94, 1.94, 10.7], [3.88, 0.0, 10.86], [1.94, 1.94, 13.17], [0.0, 0.0, 13.33], [1.94, 1.94, 15.16], [0.0, 1.94, 15.16], [1.94, 0.0, 15.16], [0.0, 0.0, 16.99], [1.94, 1.94, 17.15], [0.0, 15.52, 19.46], [1.94, 1.87, 19.64], [0.0, 15.53, 21.48], [1.94, 15.52, 21.46], [0.0, 1.96, 21.39], [1.94, 1.89, 23.39], [0.0, 3.62, 23.57], [3.87, 3.88, 6.9], [1.95, 5.83, 7.07], [0.0, 3.89, 8.84], [1.94, 3.88, 8.86], [3.88, 5.82, 8.85], [1.94, 5.82, 10.7], [3.88, 3.88, 10.86], [1.94, 5.82, 13.17], [0.0, 3.88, 13.33], [1.94, 5.82, 15.16], [0.0, 5.82, 15.16], [1.94, 3.88, 15.16], [0.0, 3.88, 16.99], [1.94, 5.82, 17.15], [0.0, 3.95, 19.5], [1.94, 5.8, 19.63], [0.0, 3.86, 21.4], [1.94, 3.89, 21.52], [0.0, 5.81, 21.63], [1.94, 5.87, 23.35], [0.0, 7.96, 23.41], [3.87, 7.76, 6.9], [1.95, 9.71, 7.07], [0.0, 7.77, 8.84], [1.94, 7.76, 8.86], [3.88, 9.7, 8.85], [1.94, 9.71, 10.7], [3.88, 7.76, 10.86], [1.94, 9.7, 13.17], [0.0, 7.76, 13.33], [1.94, 9.7, 15.16], [0.0, 9.7, 15.16], [1.94, 7.76, 15.16], [0.0, 7.76, 16.99], [1.94, 9.7, 17.15], [0.0, 7.61, 19.44], [1.94, 9.78, 19.59], [0.0, 7.77, 21.32], [1.94, 7.74, 21.42], [0.0, 9.67, 21.27], [1.94, 9.79, 23.16], [0.0, 11.44, 23.34], [3.87, 11.64, 6.9], [1.95, 13.59, 7.07], [0.0, 11.65, 8.84], [1.94, 11.65, 8.86], [3.88, 13.59, 8.85], [1.94, 13.59, 10.7], [3.88, 11.64, 10.86], [1.94, 13.58, 13.17], [0.0, 11.64, 13.33], [1.94, 13.58, 15.16], [0.0, 13.58, 15.16], [1.94, 11.64, 15.16], [0.0, 11.64, 16.99], [1.94, 13.58, 17.15], [0.0, 11.68, 19.43], [1.94, 13.6, 19.62], [0.0, 11.66, 21.43], [1.94, 11.66, 21.39], [0.0, 13.58, 21.51], [1.94, 13.57, 23.31], [0.0, 0.1, 23.41], [1.95, 0.89, 39.21], [1.95, 3.34, 39.04], [0.01, 4.83, 38.33], [0.0, 2.26, 37.85], [1.95, 1.16, 36.85], [1.94, 3.86, 36.66], [0.0, 5.57, 35.62], [0.0, 2.98, 35.57], [1.95, 2.12, 34.49], [1.95, 4.9, 34.19], [0.01, 3.77, 33.32], [0.0, 1.18, 32.85], [1.95, 2.31, 31.98], [1.95, 4.71, 31.67], [0.0, 2.96, 30.62], [0.0, 5.5, 30.6], [1.95, 1.22, 29.32], [1.95, 3.51, 28.99], [0.0, 4.74, 28.36], [0.01, 2.19, 27.37], [1.95, 0.94, 26.82], [1.94, 4.05, 26.49], [0.0, 6.1, 25.91], [0.0, 3.74, 25.28], [1.95, 11.24, 39.21], [1.95, 13.69, 39.04], [0.01, 15.18, 38.33], [0.0, 12.61, 37.85], [1.95, 11.52, 36.85], [1.94, 14.21, 36.66], [0.0, 0.39, 35.62], [0.0, 13.33, 35.57], [1.95, 12.47, 34.49], [1.95, 15.25, 34.19], [0.01, 14.12, 33.32], [0.0, 11.53, 32.85], [1.95, 12.66, 31.98], [1.95, 15.06, 31.67], [0.0, 13.29, 30.61], [0.0, 0.43, 30.56], [1.95, 11.53, 29.46], [1.95, 13.94, 29.18], [0.0, 15.12, 28.29], [0.0, 12.48, 27.93], [1.95, 11.1, 27.03], [1.95, 14.11, 26.72], [0.0, 0.07, 25.52], [0.0, 13.23, 25.78], [1.95, 6.06, 39.21], [1.95, 8.51, 39.04], [0.01, 10.0, 38.33], [0.0, 7.44, 37.85], [1.95, 6.34, 36.85], [1.94, 9.03, 36.66], [0.0, 10.74, 35.62], [0.0, 8.16, 35.57], [1.95, 7.3, 34.49], [1.95, 10.07, 34.19], [0.01, 8.94, 33.32], [0.0, 6.35, 32.85], [1.95, 7.48, 31.98], [1.95, 9.89, 31.67], [0.0, 8.16, 30.67], [0.0, 10.73, 30.59], [1.95, 6.45, 29.58], [1.95, 8.86, 29.26], [0.0, 9.88, 28.26], [0.0, 7.44, 28.11], [1.94, 6.28, 27.21], [1.94, 8.6, 26.35], [0.0, 10.83, 25.61], [0.0, 8.34, 25.08]], "largest_force_eV_per_A": 0.034}, "notes_on_the_results": {"warnings": ["The Fermi level has reached r²SCAN's own conduction band, whose carriers hold it back, so the barriers are less sure. The edges are read just behind the relaxed atoms."]}, "run_times": ["structure search with the learned potential PET-MAD and D3 (156 atoms): 327 s on 16 vCPUs (AMD EPYC).", "r²SCAN+rVV10 potentials and edges of a bulk crystal in our DFT code (7 atoms): 4 s on 16 vCPUs (AMD EPYC).", "HSE06 band edges of a bulk crystal in our DFT code (7 atoms): 5 s on 16 vCPUs (AMD EPYC).", "r²SCAN+rVV10 relaxation of a slab in our DFT code, 7 runs (72 to 156 atoms): 106 to 1,305 s each on 16 vCPUs (AMD EPYC, Intel Xeon).", "r²SCAN+rVV10 single point of a slab in our DFT code, 7 runs (72 to 156 atoms): 55 to 418 s each on 16 vCPUs (Intel Xeon)."]}